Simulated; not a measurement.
{"material": "amorphous Si₇₈Mg₂₂ oxide", "family": "silicate, aluminate and oxynitride glasses", "design": {"Al": 0, "Mg": 22, "Sr": 0, "La": 0, "Y": 0, "Sc": 0, "Ta": 0, "Ti": 0, "nitrogen": 0}, "nominal_atomic_percent": {"Si": 28.06, "Mg": 7.91, "O": 64.03}, "method": "One small cell of this glass, which a learned potential quenched from the melt. r²SCAN in the DFT code relaxed the atoms without spin, in a cell whose volume the potential had set, and HSE06 was run on the result. A gap lies between a cell's highest filled and lowest empty levels at Γ, so tail and defect states count. The formation energy is from the elements' crystals and O₂ and N₂ molecules, with no correction. The quench is many orders of magnitude faster than any real melt's, and the glass has no hydrogen or pores, so a deposited film may be denser or lighter. This composition may crystallise or unmix when it is really melted.", "check_against_measurements": "None of these values has been checked against measurements.", "atoms_in_the_cell": {"Mg": 7, "O": 51, "Si": 22}, "shows_crystalline_order": false, "formation_energy_ev_per_atom": -2.901, "r2scan_gap_ev": 4.136, "hse06_gap_ev": 5.241, "relaxation": {"converged": true, "steps": 7, "energy_change_ev": -0.131, "largest_force_left_ev_per_angstrom": 0.019}, "structure_from_the_learned_potential": {"cubic_cell_side_angstrom": 10.477, "positions_angstrom": {"Mg": [[4.345, 5.734, 5.627], [5.85, 7.548, 2.042], [1.214, 9.73, 3.033], [3.586, 8.784, 4.257], [3.567, 3.941, 8.021], [0.842, 4.425, 9.049], [6.998, 10.071, 10.249]], "O": [[2.413, 10.371, 4.519], [2.002, 7.775, 3.486], [9.834, 10.285, 2.748], [4.007, 3.979, 1.511], [9.313, 7.58, 6.549], [5.539, 5.769, 4.022], [7.525, 6.227, 2.468], [6.828, 0.534, 4.185], [4.018, 1.316, 6.093], [7.673, 1.556, 9.41], [2.129, 0.253, 9.351], [6.426, 3.748, 2.514], [5.188, 9.864, 7.503], [9.197, 7.73, 1.361], [1.509, 0.749, 6.856], [8.1, 4.585, 4.359], [6.779, 8.2, 6.214], [8.929, 9.906, 0.206], [4.566, 6.45, 0.531], [8.5, 7.951, 4.067], [2.871, 4.878, 9.691], [5.942, 8.529, 0.231], [1.995, 2.543, 4.935], [2.695, 4.661, 6.382], [7.204, 0.192, 1.732], [9.661, 3.618, 9.657], [0.784, 8.603, 10.297], [6.656, 4.025, 9.103], [5.142, 1.949, 8.387], [4.99, 1.519, 2.614], [1.918, 5.081, 4.036], [5.675, 2.321, 0.372], [7.694, 6.12, 7.964], [1.909, 2.795, 8.431], [2.275, 10.019, 1.465], [10.47, 5.943, 8.296], [10.327, 6.23, 3.043], [8.793, 2.102, 5.12], [4.245, 7.8, 5.889], [7.993, 3.861, 6.822], [10.232, 1.19, 8.863], [10.46, 4.105, 5.606], [5.158, 7.463, 8.387], [9.265, 1.78, 0.968], [2.15, 5.875, 1.592], [5.23, 9.251, 3.019], [3.347, 8.547, 9.938], [8.948, 7.94, 9.161], [6.725, 1.275, 6.562], [5.401, 4.83, 7.047], [8.613, 10.002, 5.765]], "Si": [[8.882, 3.69, 5.485], [5.221, 2.929, 1.796], [6.828, 5.027, 3.436], [6.317, 2.505, 9.408], [2.147, 9.532, 10.45], [8.296, 8.412, 5.639], [9.684, 8.457, 0.0], [8.957, 7.035, 2.795], [1.332, 1.292, 8.393], [6.906, 4.763, 7.651], [1.501, 6.3, 3.04], [2.449, 1.11, 5.574], [8.905, 0.35, 1.612], [3.364, 5.261, 0.688], [5.239, 0.951, 7.071], [9.269, 2.117, 9.82], [9.188, 6.794, 7.992], [1.615, 4.094, 5.304], [5.971, 0.225, 2.88], [5.338, 8.302, 6.98], [4.736, 7.757, 9.937], [7.794, 0.868, 5.411]]}}, "structure_relaxed_by_dft": {"cubic_cell_side_angstrom": 10.477, "positions_angstrom": {"Mg": [[4.342, 5.722, 5.561], [5.794, 7.49, 2.117], [1.229, 9.801, 3.054], [3.578, 8.777, 4.287], [3.459, 3.943, 8.031], [0.764, 4.426, 9.093], [7.041, 10.04, 10.258]], "O": [[2.453, 10.387, 4.543], [2.036, 7.771, 3.491], [9.823, 10.288, 2.805], [4.001, 3.999, 1.543], [9.327, 7.627, 6.565], [5.531, 5.906, 3.861], [7.587, 6.191, 2.41], [6.731, 0.572, 4.204], [4.011, 1.368, 6.143], [7.664, 1.521, 9.425], [2.174, 0.297, 9.375], [6.396, 3.731, 2.585], [5.156, 9.841, 7.451], [9.323, 7.712, 1.386], [1.506, 0.75, 6.875], [8.04, 4.636, 4.401], [6.78, 8.188, 6.21], [8.938, 9.873, 0.25], [4.562, 6.455, 0.546], [8.481, 7.909, 4.068], [2.851, 4.879, 9.709], [5.956, 8.512, 0.257], [1.98, 2.531, 4.942], [2.702, 4.649, 6.362], [7.195, 0.186, 1.753], [9.595, 3.606, 9.676], [0.793, 8.635, 10.235], [6.641, 4.007, 9.019], [5.153, 1.873, 8.439], [4.954, 1.506, 2.561], [1.99, 5.079, 4.027], [5.722, 2.419, 0.378], [7.709, 6.12, 7.909], [1.835, 2.816, 8.434], [2.245, 10.011, 1.472], [0.001, 5.942, 8.258], [10.354, 6.213, 3.117], [8.751, 2.116, 5.052], [4.257, 7.755, 5.879], [8.067, 3.841, 6.83], [10.24, 1.163, 8.916], [10.459, 4.114, 5.536], [5.172, 7.464, 8.399], [9.263, 1.75, 0.989], [2.142, 5.897, 1.591], [5.207, 9.248, 3.021], [3.37, 8.568, 9.961], [8.935, 7.905, 9.19], [6.74, 1.266, 6.586], [5.477, 4.838, 6.905], [8.595, 10.012, 5.703]], "Si": [[8.884, 3.695, 5.452], [5.21, 2.943, 1.807], [6.831, 5.063, 3.403], [6.339, 2.501, 9.395], [2.153, 9.55, 10.453], [8.292, 8.414, 5.631], [9.714, 8.448, 10.475], [8.994, 7.012, 2.796], [1.325, 1.288, 8.413], [6.939, 4.753, 7.586], [1.521, 6.302, 3.059], [2.45, 1.119, 5.604], [8.909, 0.324, 1.651], [3.351, 5.266, 0.699], [5.241, 0.94, 7.085], [9.272, 2.094, 9.851], [9.201, 6.796, 7.985], [1.621, 4.091, 5.283], [5.935, 0.221, 2.87], [5.334, 8.272, 6.969], [4.745, 7.765, 9.951], [7.766, 0.88, 5.384]]}}, "run_times": ["a learned potential's quench at 7 K/ps in LAMMPS, 4 melts to a run, 4 runs (398 to 400 atoms): 3,291 to 4,667 s each on 4 vCPUs (AMD EPYC, Intel Xeon).", "a learned potential's quench of 6 small cells in LAMMPS (78 atoms): 223 s on 4 vCPUs (AMD EPYC).", "r²SCAN relaxation, 6 runs (78 to 81 atoms): 28 to 48 s each on 16 vCPUs (Intel Xeon).", "r²SCAN single point, 6 runs (78 to 81 atoms): 6 to 16 s each on 16 vCPUs (AMD EPYC, Intel Xeon).", "HSE06 single point, 6 runs (78 to 81 atoms): 14 to 29 s each on 16 vCPUs (AMD EPYC, Intel Xeon)."]}